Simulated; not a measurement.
{"property": "local vibrational modes of a defect", "host": "Hf₀.₅Zr₀.₅O₂ in hafnia's polar orthorhombic form, with Hf and Zr in alternate (001) planes", "formula": "HfZrO4", "defect": "Si on a site of Hf paired with a vacancy of O", "symbol": "Si_Hf–v_O", "charge": "+2", "space_group_of_the_host": "Pc", "series": ["Local modes of Si on a site of Hf paired with another defect, in Hf₀.₅Zr₀.₅O₂ in hafnia's polar orthorhombic form, with Hf and Zr in alternate (001) planes", "Local modes of Si_Hf–v_O in Hf₀.₅Zr₀.₅O₂ in hafnia's polar orthorhombic form, with Hf and Zr in alternate (001) planes, by charge", "Local modes of Si_Hf–v_O(+2) across hosts"], "method": "Every value is calculated by DFT, and not measured, in the plane-wave PAW program VASP 6.6.1, and is in the meta-GGA r²SCAN unless it's under another method's name. The cell has 96 sites, on the lattice of r²SCAN in our DFT code, with one mean-value k-point, a cutoff of 500 eV and the PAW files Hf_sv_GW, O_GW_new, Si and Zr_sv_GW. Its charge has a uniform background, and its forces no correction for that. Each run began with a rough one in PBEsol, from neutral atoms, whose mismatch in charge can set off a BRMIX warning there. The form and spin that it starts from were the lowest at this charge in HSE06, in a search of many sites, shapes and spins in our DFT code, on an earlier build, in which this charge is stable for some Fermi levels. That leaves out states whose carrier spreads into the host's bands. Such a search misses a lower form in about 4% of cases. r²SCAN relaxed that start, and moved the light atom (Si#1) by ±0.02 Å along three axes. The other force constants began as the perfect supercell's in r²SCAN, with guessed springs for new bonds. Those that a local mode needs were then calculated, by further moves along it, until at least 95% of it lay along calculated moves. That analysis is by our own code. To compare methods, the screened hybrid HSE06 and the GGAs PBEsol and RPBE were each set to relax the defect in that cell, and to move it there along the highest of those modes, up to three (only the highest of a degenerate set), allowing for a small change in their shape. All keep that one lattice. Each method's own would change its values. There is no dispersion term, spin–orbit coupling, temperature or zero-point expansion of the lattice.", "lab_check": "For modes of heavier atoms, r²SCAN passed a check against 45 measured lines in semiconductors, with none in an oxide. It found no mode for one. Its harmonic values of the rest were 2.0% off on average and 9% at worst, and its changes between defects in one host were 8% off, with the right sign in 269 of the 270 that were over 3%. HSE06 was about 2% off, and PBEsol and RPBE 3 to 4% too low. Over both H and heavier atoms, 45 isotope shifts were 4.6% off. Most of the measured lines were read in abstracts, reviews and tables, and no mode in a gap of the host's bands was among them.", "known_error": "In 95 defects in oxides, nitrides and other crystals with wide gaps, a cell of about twice this size changed local modes by 0.5% on average and 2.6% at most, but for one that relaxed otherwise. A 2×2×2 k-mesh changed those of about 120 defects by 0.2% on average and 3% at most. Harder PAW files at 950 eV changed 115 defects' modes by 0.5% on average and 7% at most. Moving every atom changed three defects' by at most 0.2%. A mode near a band's edge can count as local in one cell and not in another, and one can be missed if it's weakly localised, above all in a gap, or if it lies mostly on a displaced neighbour. Under 1,000 cm⁻¹ HSE06's values, which come from its forces, are now and then rough. ", "definitions": "A local mode here lies outside the perfect crystal's phonon bands (over 1% above their top, or in a gap and 2.5% clear of them), and has at least 30% of its kinetic energy on the light atoms and their neighbours. The defect's other atoms may have modes of their own, which are given apart, and only where they were calculated and lie over 2% above the bands. The point group is that of the atoms within about 3 Å of the defect, to 0.05 Å. Modes that it makes degenerate are given as one, at their mean, since the cell's shape and its k-points can split them, and can lower the point group too. Wavenumbers are harmonic unless they're called anharmonic, and are for each element's commonest isotope. Whether a mode shows in infrared absorption or Raman scattering isn't calculated. A light atom's force constants and own wavenumbers are with every other atom held, along its three principal axes, and aren't lines of a spectrum. Its quartiles are those of the wavenumbers among which its kinetic energy along that axis is shared once all atoms move. Inside the host's bands these are rough, since they rest mostly on the perfect crystal's force constants, and are no sharp lines. A small v is a vacancy.", "structure_in_r²SCAN": {"shape": "One Si lies on a 7-fold site of Hf, with 4 O at 1.67 to 1.69 Å. A 3-fold site of O is empty, 2.26 Å from the Si.", "point_group": "C1", "atoms_Å": {"Si#1": "0.000 0.000 0.000", "O#2": "-0.751 1.242 -0.823", "O#3": "0.982 -0.776 -1.120", "O#4": "0.840 0.858 1.186", "O#5": "-1.000 -1.022 0.908"}, "largest_force_left_eV/Å": 0.009}, "electrons_in_r²SCAN": {"net_spin_μB": 0, "least_gap_within_one_spin_at_the_k_point_eV": 4.31, "energies_of_other_net_spins_above_it_unrelaxed_eV": {"2 μB": 4.32}}, "top_of_the_host's_phonon_bands_in_r²SCAN": "784 cm⁻¹, from the force constants of a perfect cell of 144 sites. Those lack the long-range field of the longest longitudinal optical waves, which may lie higher, or in a gap. Without that field a gap among the optical bands can also close, and a mode in it then isn't listed.", "local_modes": [{"r²SCAN_wavenumber_cm⁻¹": 837, "degeneracy": 1, "lies": "7% above the host's phonon bands", "motion": "It mainly stretches O#2–Si#1.", "shares_of_its_kinetic_energy": {"O#2": 0.49, "Si#1": 0.28, "O#5": 0.03}, "moves_for_a_longest_of_1": {"Si#1": "0.11 -0.49 0.26", "O#2": "-0.49 0.73 -0.48", "O#4": "0.09 0.12 0.13", "O#5": "0.12 0.17 -0.12"}, "changes_of_bonds_with_those_moves": {"Si#1–O#2": 1.54, "Si#1–O#4": 0.21, "Si#1–O#5": -0.61}, "isotopes_in_r²SCAN": [{"change": "³⁰Si in place of ²⁸Si at Si#1", "wavenumber_cm⁻¹": 829, "shift_cm⁻¹": -7.4}, {"change": "¹⁸O in place of ¹⁶O at O#2", "wavenumber_cm⁻¹": 817, "shift_cm⁻¹": -19.9}], "by_method_cm⁻¹": {"r²SCAN": 837, "HSE06": 841, "PBEsol": 806, "RPBE": 818}, "methods'_range_as_%_of_their_mean": 4.2}, {"r²SCAN_wavenumber_cm⁻¹": 815, "degeneracy": 1, "lies": "4% above the host's phonon bands, but so near them that the longest longitudinal optical waves, which the cell lacks, may reach it", "shares_of_its_kinetic_energy": {"Si#1": 0.34, "O#3": 0.24, "O#4": 0.12, "O#5": 0.07}, "moves_for_a_longest_of_1": {"Si#1": "-0.35 0.26 0.77", "O#2": "0.07 -0.04 -0.02", "O#3": "0.61 -0.37 -0.70", "O#4": "-0.33 -0.34 -0.50", "O#5": "0.32 0.30 -0.32"}, "changes_of_bonds_with_those_moves": {"Si#1–O#3": 1.83, "Si#1–O#4": -1.19, "Si#1–O#5": -1.01}, "isotopes_in_r²SCAN": [{"change": "³⁰Si in place of ²⁸Si at Si#1", "wavenumber_cm⁻¹": 807, "shift_cm⁻¹": -8.8}, {"change": "¹⁸O in place of ¹⁶O at O#3", "wavenumber_cm⁻¹": 807, "shift_cm⁻¹": -8.6}], "by_method_cm⁻¹": {"r²SCAN": 815, "HSE06": 831, "PBEsol": 785, "RPBE": 793}, "methods'_range_as_%_of_their_mean": 5.7}], "light_atoms_in_r²SCAN": [{"atom": "Si#1", "neighbours_Å": {"O#2": 1.668, "O#3": 1.679, "O#4": 1.687, "O#5": 1.695}, "principal_axes": [{"axis": "-0.37 -0.30 0.88", "force_constant_eV/Å²": 36.9, "own_wavenumber_cm⁻¹": 599, "quartiles_cm⁻¹": [360, 510, 820]}, {"axis": "-0.31 0.93 0.18", "force_constant_eV/Å²": 34.9, "own_wavenumber_cm⁻¹": 582, "quartiles_cm⁻¹": [290, 530, 820]}, {"axis": "0.88 0.20 0.44", "force_constant_eV/Å²": 29.2, "own_wavenumber_cm⁻¹": 533, "quartiles_cm⁻¹": [270, 450, 760]}]}], "bonds_by_method_Å": {"mean from Si#1 to O#2, O#3, O#4 and O#5": {"r²SCAN": 1.682, "HSE06": 1.679, "PBEsol": 1.697, "RPBE": 1.696}}, "host_crystal": {"primitive_cell_Å": ["0.0000 5.0511 0.0000", "-0.0077 0.0000 5.0781", "5.2654 0.0000 -0.0080"], "supercell_matrices": {"96 sites": [[0, 0, 2], [1, 2, 0], [-2, 0, 1]]}}, "run_times": ["r²SCAN relaxation, force constants and local modes, in VASP, in the small cell (95 atoms): 7,829 s on 16 vCPUs (AMD EPYC).", "HSE06 relaxation and displacements, in VASP, in the small cell (95 atoms): 14,010 s on 32 vCPUs (Intel Xeon).", "PBEsol relaxation and displacements, in VASP, in the small cell (95 atoms): 1,506 s on 16 vCPUs (AMD EPYC).", "RPBE relaxation and displacements, in VASP, in the small cell (95 atoms): 2,558 s on 16 vCPUs (AMD EPYC).", "r²SCAN single point at another spin, in VASP, in the small cell (95 atoms): 370 s on 16 vCPUs (AMD EPYC)."]}